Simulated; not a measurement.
{"material": "P2₁/c As₂Se₃(010) on F-43m NdPdBi(110)", "family": "junctions of semiconductors and insulators", "design": {"substrate": "NdPdBi", "film": "As2Se3", "fit": 1}, "method": "One abrupt interface between two stoichiometric slabs in vacuum, at 0 K, with the film strained to the substrate. Indices are on the axes of each space group's standard setting. Each crystal was relaxed beforehand in r²SCAN+rVV10 in VASP. The learned potential PET-MAD ranked its faces and endings, and with D3 chose the arrangement, and but for magnetic metals and some other magnets set the film's thinning and inner displacements and each slab's far face, which DFT holds as they are. r²SCAN+rVV10 in our DFT code (PAW, 480 eV, dipole correction) relaxed up to 6 Å on each side of the interface, and the same atoms of each slab alone, for up to three pairs of endings. The values are those of the pair with the highest work of separation less the cost of its two cuts, which is the potential's less what the bare slabs gain in DFT. Band edges are those of the unstrained bulk crystals in HSE06, plus any spin–orbit shift from r²SCAN in VASP, lined up by the atoms' potentials in each slab's middle, and followed to the interface along any field there.", "check_against_measurements": {"summary": "The valence offsets were compared with published measurements on 103 pairs, whatever face was measured, and the conduction offsets on 40, many of them derived from measured gaps. They were 0.91 and 0.93 eV off (root mean square). Half of the valence offsets were within 0.38 eV, but 19 missed by over 1 eV, and the worst by 3.9 eV. Sorted afterwards, those with a face that is said to be made neutral by a partly filled plane, or with a warning of a field, did no better than predicting no change, and those with a gap of over 6 eV were about 1.2 eV off. The work and the dipole are unchecked. About a fifth of the library was added after this comparison: most of its magnets, ordered alloys and semimetals, every crystal of over 24 atoms, and those with Pr, Nd or a noble gas.", "properties": {"valence offset": {"bar": "missed, with a mean error in a change of 0.92 eV, against a bar of 0.35 and 1.76 for predicting no change", "least_change_taken_as_resolved": "0.95 eV"}, "conduction offset": {"bar": "missed, with a mean error in a change of 0.70 eV, against a bar of 0.35 and 1.42 for predicting no change", "least_change_taken_as_resolved": "0.95 eV"}}}, "warnings": ["Spin–orbit coupling may close or invert NdPdBi's gap, which these edges don't allow for, so they may be out by a few tenths of an eV.", "The 4f electrons of Nd are held in the core, as for a trivalent atom, by pslibrary's PAW files with an added f projector that was set by agreement with VASP.", "In real NdPdBi, 4f levels can lie inside this gap, which may then be narrower, and neither code has them.", "Nothing tests how far the two crystals would react in time, or whether this interface could be grown. Other faces, endings or oxygen contents can give very different values."], "caution": "Some of these results are doubtful; see the notes after them.", "substrate": {"formula": "NdPdBi", "space_group": "F-43m", "lattice_lengths_A": [6.797, 6.797, 6.797], "face": "(110)", "cells_in_the_ending": 1, "outer_planes_before_relaxing": "NdPdBi, NdPdBi at 2.4 Å", "on_the_relaxed_bare_face": "each element's outermost atom lies at a depth of 0.0 Å for Bi, 0.2 Å for Nd and 0.3 Å for Pd", "hse06_gap_eV": 0.21, "r2scan_rvv10_gap_without_spin_orbit_coupling_eV": 0.22, "spin_orbit_coupling_included": true, "bare_ionisation_energy_eV": 3.48, "bare_electron_affinity_eV": 3.27}, "film": {"formula": "As2Se3", "space_group": "P2_1/c", "lattice_lengths_A": [4.306, 9.982, 12.828], "face": "(010)", "cells_in_the_ending": 1, "outer_planes_before_relaxing": "Se₂, As₂Se at 1.0 Å, As₂Se at 2.2 Å, Se₂ at 3.0 Å", "on_the_relaxed_bare_face": "each element's outermost atom lies at a depth of 0.0 Å for Se and 0.9 Å for As", "note": "The lattice lengths are the unstrained crystal's, and the bare levels the strained film's.", "hse06_gap_eV": 1.96, "r2scan_rvv10_gap_without_spin_orbit_coupling_eV": 1.47, "spin_orbit_coupling_included": true, "bare_ionisation_energy_eV": 5.58, "bare_electron_affinity_eV": 3.62}, "fit": "2 cells of As₂Se₃(010) on 3 of NdPdBi(110), with [100] along [1-1-2], in 98.0 Å² and 190 atoms; the film is strained by −2.6% and −3.6% in the plane and +2.0% along its normal", "values": {"valence_offset_eV": -1.14, "conduction_offset_eV": 0.61, "work_of_separation_J_per_m2": 0.95, "shortest_distance_across_A": 2.5, "interface_dipole_eV": 0.96, "alignment": "straddling (type I), with the lower conduction edge in NdPdBi and the higher valence edge in NdPdBi"}, "standard_errors": {}, "definitions": {"valence_offset_eV": "The film's valence edge less the substrate's.", "conduction_offset_eV": "The film's conduction edge less the substrate's.", "work_of_separation_J_per_m2": "The energy to part the interface into two relaxed slabs, with the film still strained.", "shortest_distance_across_A": "The shortest distance between an atom of the substrate and one of the film.", "interface_dipole_eV": "How far joining raises the film's levels against the substrate's, from where a common vacuum level puts them."}, "search": ["the learned potential PET-MAD, with D3's dispersion, relaxed 32 placings, and has a work of separation of 1.03 J/m² for this one", "NdPdBi ends, before relaxing and in one cell of its face, in NdPdBi, NdPdBi at 2.4 Å", "As₂Se₃ ends, before relaxing and in one cell of its face, in Se₂, As₂Se at 1.0 Å, As₂Se at 2.2 Å, Se₂ at 3.0 Å", "the potential has no spin, and was given La in place of Nd"], "other_endings": [], "bonding": "shortest distance across 2.50 Å (As–Pd, the film's atom first); contacts within 1.17 times their covalent radii and 0.7 Å of both atoms' shortest: As–Pd 1.0 per nm² at 2.50 Å, Se–Pd 2.0 per nm² at 2.52–2.55 Å, Se–Bi 2.0 per nm² at 2.76–2.93 Å, Se–Nd 8.2 per nm² at 2.89–3.32 Å, As–Nd 3.1 per nm² at 3.03–3.43 Å", "structure": {"cell_A": [[4.806, 6.797, 0.0], [-9.612, 6.797, 0.0], [0.0, 0.0, 61.44]], "symbols": "Nd Pd Bi Nd Pd Bi Nd Pd Bi Nd Pd Bi Nd Pd Bi Nd Pd Bi Nd Pd Bi Nd Pd Bi Nd Pd Bi Nd Pd Bi Nd Pd Bi Nd Pd Bi Nd Pd Bi Nd Pd Bi Nd Pd Bi Nd Pd Bi Nd Pd Bi Nd Pd Bi Nd Pd Bi Nd Pd Bi Nd Pd Bi Nd Pd Bi Nd Pd Bi Nd Pd Bi Nd Pd Bi Nd Pd Bi Nd Pd Bi Nd Pd Bi Nd Pd Bi Nd Pd Bi Se Se As As Se Se As As Se Se Se Se As As Se Se As As Se Se Se Se As As Se Se As As Se Se Se Se As As Se Se As As Se Se Se Se As As Se Se As As Se Se Se Se As As Se Se As As Se Se Se Se As As Se Se As As Se Se Se Se As As Se Se As As Se Se Se Se As As Se Se As As Se Se Se Se As As Se Se As As Se Se", "substrate_atoms": 90, "positions_from_the_learned_potential_A": [[-2.4, 10.21, 7.01], [-4.8, 5.11, 7.21], [-2.4, 6.82, 6.93], [-4.81, 6.79, 9.39], [-2.4, 8.51, 9.43], [-0.0, 10.16, 9.45], [-2.4, 10.19, 11.88], [-4.81, 11.89, 11.88], [-2.4, 6.8, 11.88], [-4.81, 6.8, 14.28], [-2.4, 8.5, 14.28], [-4.81, 10.19, 14.28], [-2.4, 10.19, 16.68], [-4.81, 11.89, 16.68], [-2.4, 6.8, 16.68], [-4.81, 6.8, 19.08], [-2.4, 8.5, 19.08], [-4.81, 10.19, 19.08], [-2.4, 10.19, 21.49], [-4.81, 11.89, 21.49], [-2.4, 6.8, 21.49], [-4.81, 6.8, 23.89], [-2.4, 8.5, 23.89], [-4.81, 10.19, 23.89], [-2.46, 10.19, 26.29], [-4.84, 11.93, 26.31], [-2.37, 6.79, 26.34], [-4.86, 6.68, 28.94], [-2.36, 8.41, 28.61], [-4.86, 10.02, 28.65], [2.4, 3.41, 7.01], [-4.8, 11.91, 7.21], [-7.21, 6.82, 6.93], [-4.81, 13.58, 9.39], [-7.21, 8.51, 9.43], [-4.81, 10.16, 9.45], [2.4, 3.4, 11.88], [0.0, 5.1, 11.88], [-7.21, 6.8, 11.88], [0.0, 0.0, 14.28], [-7.21, 8.5, 14.28], [-0.0, 3.4, 14.28], [2.4, 3.4, 16.68], [0.0, 5.1, 16.68], [-7.21, 6.8, 16.68], [0.0, 0.0, 19.08], [-7.21, 8.5, 19.08], [-0.0, 3.4, 19.08], [2.4, 3.4, 21.49], [0.0, 5.1, 21.49], [-7.21, 6.8, 21.49], [0.0, 0.0, 23.89], [-7.21, 8.5, 23.89], [-0.0, 3.4, 23.89], [-7.18, 10.17, 26.32], [0.06, 5.2, 26.4], [-7.24, 6.77, 26.34], [-4.83, 13.28, 29.05], [-7.32, 8.26, 28.79], [0.06, 3.26, 28.52], [-2.4, 3.41, 7.01], [0.0, 5.11, 7.21], [2.4, 6.82, 6.93], [-0.0, 6.79, 9.39], [-2.4, 1.71, 9.43], [-0.0, 3.36, 9.45], [-2.4, 3.4, 11.88], [-4.81, 5.1, 11.88], [2.4, 6.8, 11.88], [-0.0, 6.8, 14.28], [2.4, 8.5, 14.28], [-4.81, 3.4, 14.28], [-2.4, 3.4, 16.68], [-4.81, 5.1, 16.68], [2.4, 6.8, 16.68], [-0.0, 6.8, 19.08], [2.4, 8.5, 19.08], [-4.81, 3.4, 19.08], [-2.4, 3.4, 21.49], [-4.81, 5.1, 21.49], [2.4, 6.8, 21.49], [-0.0, 6.8, 23.89], [-2.4, 1.7, 23.89], [-4.81, 3.4, 23.89], [-2.35, 3.47, 26.26], [-4.83, 5.11, 26.34], [2.4, 6.83, 26.4], [0.18, 6.67, 29.39], [-2.34, 1.78, 28.63], [0.01, 9.93, 28.53], [2.68, 6.08, 54.51], [-2.67, 9.84, 54.3], [0.44, 5.8, 53.63], [-2.21, 7.63, 53.43], [-8.43, 6.18, 53.43], [-0.02, 7.88, 52.42], [3.8, 5.92, 52.4], [-3.18, 10.91, 52.23], [-1.47, 1.34, 51.55], [-5.74, 4.38, 51.32], [-5.98, 10.12, 49.45], [-0.66, 6.37, 49.13], [-3.74, 10.38, 48.54], [-1.1, 8.57, 48.28], [2.7, 6.65, 48.34], [-3.3, 8.35, 47.27], [-9.51, 6.88, 47.32], [-2.54, 1.89, 47.07], [-4.26, 11.47, 46.48], [0.02, 8.41, 46.15], [2.82, 6.22, 44.36], [-2.51, 9.95, 44.03], [0.57, 5.96, 43.46], [-2.06, 7.75, 43.2], [-8.26, 6.29, 43.25], [0.14, 7.99, 42.18], [3.95, 6.05, 42.23], [-3.02, 11.05, 41.97], [-1.3, 1.46, 41.4], [-5.59, 4.53, 41.06], [-5.98, 10.12, 39.27], [-0.66, 6.37, 38.95], [-3.74, 10.38, 38.37], [-1.1, 8.57, 38.11], [2.7, 6.65, 38.16], [-3.3, 8.35, 37.09], [-9.51, 6.88, 37.15], [-2.54, 1.89, 36.89], [-4.26, 11.47, 36.3], [0.02, 8.41, 35.98], [2.65, 5.5, 33.87], [-2.52, 9.64, 33.82], [0.32, 4.94, 33.75], [-1.97, 7.4, 33.05], [-3.96, 12.58, 32.17], [0.19, 7.85, 32.28], [2.94, 5.04, 31.46], [-3.54, 10.24, 31.66], [2.88, 7.64, 30.93], [-5.71, 4.41, 30.78], [0.28, 2.69, 54.51], [-5.07, 6.45, 54.3], [-1.96, 2.4, 53.63], [-4.61, 4.23, 53.43], [-6.02, 9.57, 53.43], [-2.42, 4.48, 52.42], [1.39, 2.52, 52.4], [-5.58, 7.51, 52.23], [0.93, 4.74, 51.55], [-3.33, 7.77, 51.32], [-8.39, 6.72, 49.45], [-3.06, 2.97, 49.13], [-6.14, 6.99, 48.54], [-3.5, 5.17, 48.28], [0.3, 3.25, 48.34], [-5.7, 4.95, 47.27], [-7.11, 10.28, 47.32], [-0.14, 5.29, 47.07], [-6.67, 8.07, 46.48], [-2.38, 5.02, 46.15], [0.42, 2.83, 44.36], [-4.91, 6.56, 44.03], [-1.83, 2.56, 43.46], [-4.47, 4.35, 43.2], [-5.86, 9.69, 43.25], [-2.27, 4.59, 42.18], [1.55, 2.66, 42.23], [-5.43, 7.65, 41.97], [1.1, 4.86, 41.4], [-3.18, 7.93, 41.06], [-8.39, 6.72, 39.27], [-3.06, 2.97, 38.95], [-6.14, 6.99, 38.37], [-3.5, 5.17, 38.11], [0.3, 3.25, 38.16], [-5.7, 4.95, 37.09], [-7.11, 10.28, 37.15], [-0.14, 5.29, 36.89], [-6.67, 8.07, 36.3], [-2.38, 5.02, 35.98], [0.34, 2.55, 34.24], [-5.28, 6.22, 33.81], [-1.85, 2.04, 33.41], [-4.75, 3.92, 32.97], [-5.7, 9.66, 32.8], [-2.34, 4.07, 32.29], [-7.8, 7.8, 31.19], [-5.49, 7.47, 31.82], [0.57, 4.36, 31.27], [-2.49, 6.88, 30.63]], "relaxed_positions_A": [[-2.4, 10.21, 7.01], [-4.8, 5.11, 7.21], [-2.4, 6.82, 6.93], [-4.81, 6.79, 9.39], [-2.4, 8.51, 9.43], [-0.0, 10.16, 9.45], [-2.4, 10.19, 11.88], [-4.81, 11.89, 11.88], [-2.4, 6.8, 11.88], [-4.81, 6.8, 14.28], [-2.4, 8.5, 14.28], [-4.81, 10.19, 14.28], [-2.4, 10.19, 16.68], [-4.81, 11.89, 16.68], [-2.4, 6.8, 16.68], [-4.81, 6.8, 19.08], [-2.4, 8.5, 19.08], [-4.81, 10.19, 19.08], [-2.4, 10.19, 21.49], [-4.81, 11.89, 21.49], [-2.4, 6.8, 21.49], [-4.81, 6.8, 23.89], [-2.4, 8.5, 23.89], [-4.81, 10.19, 23.89], [-2.46, 10.21, 26.25], [-4.82, 11.94, 26.3], [-2.37, 6.78, 26.29], [-4.83, 6.7, 28.85], [-2.35, 8.42, 28.51], [-4.81, 10.04, 28.64], [2.4, 3.41, 7.01], [-4.8, 11.91, 7.21], [-7.21, 6.82, 6.93], [-4.81, 13.58, 9.39], [-7.21, 8.51, 9.43], [-4.81, 10.16, 9.45], [2.4, 3.4, 11.88], [0.0, 5.1, 11.88], [-7.21, 6.8, 11.88], [0.0, 0.0, 14.28], [-7.21, 8.5, 14.28], [0.0, 3.4, 14.28], [2.4, 3.4, 16.68], [0.0, 5.1, 16.68], [-7.21, 6.8, 16.68], [0.0, 0.0, 19.08], [-7.21, 8.5, 19.08], [0.0, 3.4, 19.08], [2.4, 3.4, 21.49], [0.0, 5.1, 21.49], [-7.21, 6.8, 21.49], [0.0, 0.0, 23.89], [-7.21, 8.5, 23.89], [0.0, 3.4, 23.89], [-7.15, 10.22, 26.28], [0.06, 5.13, 26.35], [-7.22, 6.8, 26.32], [-4.74, 13.31, 28.95], [-7.27, 8.37, 28.74], [0.05, 3.19, 28.43], [-2.4, 3.41, 7.01], [0.0, 5.11, 7.21], [2.4, 6.82, 6.93], [-0.0, 6.79, 9.39], [-2.4, 1.71, 9.43], [-0.0, 3.36, 9.45], [-2.4, 3.4, 11.88], [-4.81, 5.1, 11.88], [2.4, 6.8, 11.88], [0.0, 6.8, 14.28], [2.4, 8.5, 14.28], [-4.81, 3.4, 14.28], [-2.4, 3.4, 16.68], [-4.81, 5.1, 16.68], [2.4, 6.8, 16.68], [0.0, 6.8, 19.08], [2.4, 8.5, 19.08], [-4.81, 3.4, 19.08], [-2.4, 3.4, 21.49], [-4.81, 5.1, 21.49], [2.4, 6.8, 21.49], [0.0, 6.8, 23.89], [-2.4, 1.7, 23.89], [-4.81, 3.4, 23.89], [-2.38, 3.49, 26.22], [-4.84, 5.09, 26.33], [2.39, 6.82, 26.35], [0.16, 6.71, 29.29], [-2.35, 1.8, 28.53], [-0.01, 9.91, 28.45], [2.5, 5.89, 54.4], [-2.85, 9.65, 54.19], [0.26, 5.6, 53.52], [-2.39, 7.43, 53.32], [-8.61, 5.98, 53.32], [-0.2, 7.69, 52.31], [3.61, 5.72, 52.29], [-3.36, 10.71, 52.12], [-1.65, 1.14, 51.44], [-5.92, 4.18, 51.21], [-6.16, 9.92, 49.34], [-0.84, 6.17, 49.02], [-3.92, 10.19, 48.43], [-1.28, 8.37, 48.17], [2.52, 6.45, 48.23], [-3.48, 8.15, 47.16], [-9.7, 6.68, 47.21], [-2.72, 1.69, 46.95], [-4.44, 11.27, 46.37], [-0.16, 8.22, 46.04], [2.64, 6.03, 44.25], [-2.69, 9.76, 43.92], [0.39, 5.76, 43.35], [-2.24, 7.55, 43.08], [-8.45, 6.09, 43.13], [-0.04, 7.79, 42.07], [3.77, 5.86, 42.12], [-3.2, 10.85, 41.86], [-1.48, 1.27, 41.28], [-5.77, 4.33, 40.95], [-6.16, 9.92, 39.16], [-0.84, 6.17, 38.84], [-3.92, 10.19, 38.26], [-1.28, 8.37, 37.99], [2.52, 6.45, 38.05], [-3.48, 8.15, 36.98], [-9.7, 6.68, 37.04], [-2.72, 1.69, 36.78], [-4.44, 11.27, 36.19], [-0.16, 8.22, 35.86], [2.58, 5.46, 33.81], [-2.53, 9.63, 33.74], [0.26, 4.86, 33.6], [-1.94, 7.4, 32.99], [-3.98, 12.58, 32.09], [0.19, 7.94, 32.11], [2.96, 5.0, 31.36], [-3.53, 10.23, 31.57], [2.87, 7.52, 30.77], [-5.75, 4.48, 30.66], [0.1, 2.49, 54.4], [-5.25, 6.25, 54.19], [-2.14, 2.2, 53.52], [-4.79, 4.04, 53.32], [-6.2, 9.38, 53.32], [-2.6, 4.29, 52.31], [1.21, 2.33, 52.29], [-5.76, 7.32, 52.12], [0.75, 4.54, 51.44], [-3.51, 7.58, 51.21], [-8.57, 6.52, 49.34], [-3.24, 2.77, 49.02], [-6.32, 6.79, 48.43], [-3.69, 4.98, 48.17], [0.12, 3.05, 48.23], [-5.89, 4.75, 47.16], [-7.29, 10.08, 47.21], [-0.32, 5.09, 46.95], [-6.85, 7.88, 46.37], [-2.56, 4.82, 46.04], [0.23, 2.63, 44.25], [-5.09, 6.36, 43.92], [-2.01, 2.36, 43.35], [-4.65, 4.15, 43.08], [-6.04, 9.49, 43.13], [-2.45, 4.39, 42.07], [1.37, 2.46, 42.12], [-5.61, 7.46, 41.86], [0.92, 4.66, 41.28], [-3.36, 7.73, 40.95], [-8.57, 6.52, 39.16], [-3.24, 2.77, 38.84], [-6.32, 6.79, 38.26], [-3.69, 4.98, 37.99], [0.12, 3.05, 38.05], [-5.89, 4.75, 36.98], [-7.29, 10.08, 37.04], [-0.32, 5.09, 36.78], [-6.85, 7.88, 36.19], [-2.56, 4.82, 35.86], [0.31, 2.5, 34.08], [-5.2, 6.22, 33.73], [-1.92, 1.94, 33.19], [-4.8, 3.89, 32.86], [-5.69, 9.6, 32.68], [-2.37, 4.0, 32.14], [-7.78, 7.83, 31.13], [-5.49, 7.41, 31.72], [0.53, 4.37, 31.08], [-2.48, 6.88, 30.54]], "largest_force_eV_per_A": 0.059}, "notes_on_the_results": {"warnings": ["The joined cell has next to no gap in r²SCAN, so the offsets depend on how the states there are filled.", "The joined cell has rearranged, moving an atom of As in As₂Se₃ by 1.7 Å, and another search could end elsewhere.", "The crystals have begun to react or mix, and the values include that. These atoms have lost at least half of their shortest bonds to their own crystal, and are bonded to the other: 1 As of As₂Se₃ (from Se to Pd) and 1 Se of As₂Se₃ (from As to Pd)."]}, "run_times": ["structure search with the learned potential PET-MAD and D3 (190 atoms): 235 s on 16 vCPUs (AMD EPYC).", "r²SCAN+rVV10 potentials and edges of a bulk crystal in our DFT code, 2 runs (3 to 20 atoms): 4 to 7 s each on 16 vCPUs (AMD EPYC).", "HSE06 band edges of a bulk crystal in our DFT code (3 atoms): 20 s on 16 vCPUs (AMD EPYC).", "HSE06 band edges of a bulk crystal in our DFT code (20 atoms): 35 s on 16 vCPUs (AMD EPYC).", "r²SCAN+rVV10 relaxation of a slab in our DFT code, 3 runs (90 to 190 atoms): 208 to 1,707 s each on 16 vCPUs (Intel Xeon).", "r²SCAN+rVV10 single point of a slab in our DFT code, 3 runs (90 to 190 atoms): 228 to 1,199 s each on 16 vCPUs (Intel Xeon)."]}